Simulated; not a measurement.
{"formula": "Sr3GaRhO6", "space_group": "R-3c", "property": "surface energy and band edges", "of": {"face": "(0 1 -1 2)", "terminations": ["O, with SrGa at 0.48 Å beneath it as cut", "O, with Sr at 0.63 Å beneath it as cut"]}, "method": {"name": "r²SCAN on a slab", "program": "dft"}, "notes": ["The cut breaks 18.9 Sr–O (2.47 to 2.74 Å), 6.3 Ga–O (2.07 Å) and 3.2 Rh–O (2.04 Å) bonds per nm², for the two new faces together.", "The slab's two sides differ, so its energy and stress are their means, and any pair of numbers is in the order of the terminations.", "The slab is bare and stoichiometric. A learned potential (PET-OMat) chose its cut.", "The remaining notes are on the crystal's structure and ground state.", "In our tests on compounds of Rh, Ir, Pd, Pt or Au with oxygen or a halogen, the gap in r²SCAN was typically 30 to 50% narrower than HSE06's, which may itself be too wide."], "caution": "Some of these results are doubtful; see the notes after them.", "values": {"mean_surface_energy_J_per_m2": null, "ionisation_energy_eV": null, "electron_affinity_eV": null}, "structure": {"cell": {"a": 9.548, "c": 11.073}, "sites": [["Sr", "18e", 0.3707, 0, 0.25], ["Ga", "6a", 0, 0, 0.25], ["Rh", "6b", 0, 0, 0], ["O", "36f", 0.0196, 0.1681, 0.3765]], "relaxed_in": "r²SCAN", "starting_structure": "a guess, made by putting other elements into another crystal's structure, and relaxing or resizing it with learned potentials", "slab": {"atoms": 110, "thickness_A": 23.0, "surface_cell": {"a": 6.63, "b": 9.55, "gamma": 90.0}}}, "ground_state": {"method": "r²SCAN", "program": "dft", "energy_above_hull_meV_per_atom": 0, "magnetic_order": "none"}, "notes_on_the_results": {"notes": ["As cut, the slab has an electric field inside, from a polar cut or from charge that passes between its sides, and it wasn't relaxed. Another termination of this face needn't have one. Such a field tilts a slab's levels, and makes its energy depend on its thickness. So its figures are unreliable, and none is given as a value."], "on_the_method": {"known_error": "None applies, since it gives no value."}}, "run_times": {"this_property": ["The learned potential PET-OMat, first guess at the structure, which DFT may not use (22 atoms): 11 s on 4 vCPUs (Intel Xeon).", "The learned potential PET-OMat, screening and relaxations of candidate slabs, 4 runs: from 89 s (at most 128 atoms, 1 face) to 6.1 min (at most 128 atoms, 12 faces) on 16 vCPUs (AMD EPYC), summing to 14 min.", "r²SCAN relaxation in a fixed cell, 8 runs (cell with vacuum): from 31 s (66 atoms, 6 k-points, 6 steps) to 8.2 min (132 atoms, 16 k-points, 7 steps) on 16 vCPUs (Intel Xeon), summing to 25 min.", "r²SCAN single point, 16 runs: from 9 s (66 atoms, 4 k-points, cell with vacuum) to 11 min (66 atoms, 81 k-points, cell with vacuum) on 16 vCPUs, summing to 46 min.", "r²SCAN single point, 3 runs (22 atoms): from 17 s (4×4×4 k-mesh) to 30 s (72 k-points) on 4 vCPUs (Intel Xeon), summing to 75 s.", "r²SCAN single point with band energies, 3 runs (cell with vacuum): from 90 s (110 atoms, 12 k-points, bands at 17 k-points) to 9.9 min (110 atoms, 54 k-points, bands at 17 k-points) on 16 vCPUs, summing to 17 min.", "r²SCAN single point with band energies (22 atoms, 32 k-points, bands at 1 k-point): 14 s on 4 vCPUs (Intel Xeon).", "HSE06 single point with band energies (22 atoms, 32 k-points, bands at 1 k-point): 32 s on 16 vCPUs (AMD EPYC).", "HSE06 single point, 3 runs (cell with vacuum): from 2.4 min (66 atoms, 4 k-points) to 20 min (88 atoms, 9 k-points) on 16 vCPUs, summing to 29 min.", "Together these used 35 vCPU-hours.", "These runs were for 5 cuts of its faces together."]}}